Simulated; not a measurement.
{"series": "Zn in place of Co at the dislocations of Co", "what_changes": "the dislocation", "about": "These values are gathered from the members' own records, and the series may have further members that aren't given here. A pair of members is compared in the methods that have both. The methods disagree on it if two put it in opposite orders, each by more than any stated margin, and it's otherwise too close to tell if one is within that margin. Signs are counted likewise. A percentage is null where the mean size is within the margin. Agreement between methods doesn't show that they're right.", "quantities": [{"quantity": "the binding energy at the best place found, in eV (positive for attraction)", "methods_and_checks": ["Plane-wave PAW DFT, on periodic arrays of dislocations 1 to 4 nm apart. PBEsol relaxed the structures, or RPBE those of Fe, Co and Ni, and the other methods are single points. This kind of calculation narrowly missed its check against measurements. r²SCAN gave 9 of 13 bindings within a factor of 1.5 (median error 18%), while H in Al, N in Fe, O in Ta and Ag in Al were 36 to 70% too weak. Differences between like cases had 13 of 16 signs right, but a median error of 53%, where 50% was allowed. That covers only the hosts Al, Fe, Ni, Cu, Ag, Ta and W."], "members": [{"member": "basal ⟨a⟩ edge dislocation", "note": "Its record lists doubts.", "r²SCAN": 0.05}, {"member": "prismatic ⟨a⟩ edge dislocation", "note": "Its record lists doubts."}]}]}